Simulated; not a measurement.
{"series": "Diffusion of Cl along the Σ9 (114)[1-10] symmetric tilt boundary of metals", "what_changes": "the host", "about": "These values are gathered from the members' own records, and the series may have further members that aren't given here. A pair of members is compared in the methods that have both. The methods disagree on it if two put it in opposite orders, each by more than any stated margin, and it's otherwise too close to tell if one is within that margin. Signs are counted likewise. A percentage is null where the mean size is within the margin. Agreement between methods doesn't show that they're right.", "quantities": [{"quantity": "activation energy in the easiest direction, in eV", "methods_and_checks": ["r²SCAN forms and saddles in the DFT code, from a learned potential's search, with the other methods as single points on those structures, scaled to their own lattices. They're at 0 K, with one defect in a small periodic cell. Each activation energy counts from the lowest state in its own cell, so a boundary that binds the mover can have a higher one than the crystal and still carry more. H, B, C, N and O were made to travel only as interstitials. This sort missed its lab check, of activation energies in metals. Differences between guests in one metal were off by 0.41 eV, or 148% of their measured size. Differences between metals' self-diffusion were off by 0.50 eV, or 54% of their measured size. Most guests' measurements are of the triple product, which includes segregation, and were compared with the route's top over the guest in the perfect crystal. The median of three of our higher-energy boundaries stood for a polycrystal. Each was taken in its easiest direction, though a real polycrystal needs the harder ones too."], "members": [{"member": "Cu (fcc)", "r²SCAN": 1.04, "PBEsol": 1.17, "RPBE": 0.93}, {"member": "Mo (bcc)", "r²SCAN": 1.31, "PBEsol": 1.23, "RPBE": 1.23}, {"member": "Rh (fcc)", "r²SCAN": 1.76, "PBEsol": 1.8, "RPBE": 1.7}, {"member": "W (bcc)", "r²SCAN": 1.63, "PBEsol": 1.52, "RPBE": 1.53}, {"member": "Ir (fcc)", "r²SCAN": 1.98, "PBEsol": 2.0, "RPBE": 1.83}], "agreement": {"margin": 0.05, "all methods": {"on_each_member's_sign": {"agree": 5, "disagree": 0}, "on_each_pair's_order": {"agree": 10, "disagree": 0}}, "PBEsol against r²SCAN": {"on_each_member's_sign": {"agree": 5, "disagree": 0}, "on_each_pair's_order": {"agree": 10, "disagree": 0}, "mean_difference": 0.0, "mean_absolute_difference_as_percent_of_the_mean_size": 4.9, "mean_absolute_difference_in_changes_between_members_as_percent_of_their_mean_size": 25.8}, "RPBE against r²SCAN": {"on_each_member's_sign": {"agree": 5, "disagree": 0}, "on_each_pair's_order": {"agree": 10, "disagree": 0}, "mean_difference": -0.1, "mean_absolute_difference_as_percent_of_the_mean_size": 6.5, "mean_absolute_difference_in_changes_between_members_as_percent_of_their_mean_size": 9.0}}}, {"quantity": "segregation energy of the lowest state, in eV (negative where it's bound)", "methods_and_checks": ["r²SCAN forms and saddles in the DFT code, from a learned potential's search, with the other methods as single points on those structures, scaled to their own lattices. They're at 0 K, with one defect in a small periodic cell. Each activation energy counts from the lowest state in its own cell, so a boundary that binds the mover can have a higher one than the crystal and still carry more. H, B, C, N and O were made to travel only as interstitials. This sort missed its lab check, of activation energies in metals. Differences between guests in one metal were off by 0.41 eV, or 148% of their measured size. Differences between metals' self-diffusion were off by 0.50 eV, or 54% of their measured size. Most guests' measurements are of the triple product, which includes segregation, and were compared with the route's top over the guest in the perfect crystal. The median of three of our higher-energy boundaries stood for a polycrystal. Each was taken in its easiest direction, though a real polycrystal needs the harder ones too."], "members": [{"member": "Cu (fcc)", "r²SCAN": -0.56, "PBEsol": -0.49, "RPBE": -0.49}, {"member": "Mo (bcc)", "r²SCAN": -2.59, "PBEsol": -2.32, "RPBE": -2.22}, {"member": "Rh (fcc)", "r²SCAN": -0.95, "PBEsol": -0.82, "RPBE": -0.86}, {"member": "W (bcc)", "r²SCAN": -3.21, "PBEsol": -2.85, "RPBE": -2.73}, {"member": "Ir (fcc)", "r²SCAN": -1.98, "PBEsol": -2.09, "RPBE": -1.9}], "agreement": {"margin": 0.05, "all methods": {"on_each_member's_sign": {"agree": 5, "disagree": 0}, "on_each_pair's_order": {"agree": 10, "disagree": 0}}, "PBEsol against r²SCAN": {"on_each_member's_sign": {"agree": 5, "disagree": 0}, "on_each_pair's_order": {"agree": 10, "disagree": 0}, "mean_difference": 0.144, "mean_absolute_difference_as_percent_of_the_mean_size": 10.1, "mean_absolute_difference_in_changes_between_members_as_percent_of_their_mean_size": 16.4}, "RPBE against r²SCAN": {"on_each_member's_sign": {"agree": 5, "disagree": 0}, "on_each_pair's_order": {"agree": 10, "disagree": 0}, "mean_difference": 0.218, "mean_absolute_difference_as_percent_of_the_mean_size": 11.7, "mean_absolute_difference_in_changes_between_members_as_percent_of_their_mean_size": 16.0}}}, {"quantity": "activation energy in the easiest direction less the perfect crystal's, in eV", "methods_and_checks": ["r²SCAN forms and saddles in the DFT code, from a learned potential's search, with the other methods as single points on those structures, scaled to their own lattices. They're at 0 K, with one defect in a small periodic cell. Each activation energy counts from the lowest state in its own cell, so a boundary that binds the mover can have a higher one than the crystal and still carry more. H, B, C, N and O were made to travel only as interstitials. This sort missed its lab check, of activation energies in metals. Differences between guests in one metal were off by 0.41 eV, or 148% of their measured size. Differences between metals' self-diffusion were off by 0.50 eV, or 54% of their measured size. Most guests' measurements are of the triple product, which includes segregation, and were compared with the route's top over the guest in the perfect crystal. The median of three of our higher-energy boundaries stood for a polycrystal. Each was taken in its easiest direction, though a real polycrystal needs the harder ones too."], "members": [{"member": "Cu (fcc)", "r²SCAN": -0.4, "PBEsol": -0.43, "RPBE": -0.31}, {"member": "Mo (bcc)", "r²SCAN": -1.76, "PBEsol": -1.93, "RPBE": -1.77}, {"member": "Rh (fcc)", "r²SCAN": -0.97, "PBEsol": -1.37, "RPBE": -0.9}, {"member": "W (bcc)", "r²SCAN": -2.35, "PBEsol": -2.5, "RPBE": -2.34}, {"member": "Ir (fcc)", "r²SCAN": -1.21, "PBEsol": -1.47, "RPBE": -1.15}], "agreement": {"margin": 0.05, "all methods": {"on_each_member's_sign": {"agree": 5, "disagree": 0}, "on_each_pair's_order": {"agree": 10, "disagree": 0}}, "PBEsol against r²SCAN": {"on_each_member's_sign": {"agree": 5, "disagree": 0}, "on_each_pair's_order": {"agree": 10, "disagree": 0}, "mean_difference": -0.202, "mean_absolute_difference_as_percent_of_the_mean_size": 15.1, "mean_absolute_difference_in_changes_between_members_as_percent_of_their_mean_size": 18.1}, "RPBE against r²SCAN": {"on_each_member's_sign": {"agree": 5, "disagree": 0}, "on_each_pair's_order": {"agree": 10, "disagree": 0}, "mean_difference": 0.044, "mean_absolute_difference_as_percent_of_the_mean_size": 3.6, "mean_absolute_difference_in_changes_between_members_as_percent_of_their_mean_size": 5.5}}}, {"quantity": "activation energy of that mover's dilute flux in the easiest direction less the perfect crystal's, in eV (with the segregation energy counted)", "methods_and_checks": ["r²SCAN forms and saddles in the DFT code, from a learned potential's search, with the other methods as single points on those structures, scaled to their own lattices. They're at 0 K, with one defect in a small periodic cell. Each activation energy counts from the lowest state in its own cell, so a boundary that binds the mover can have a higher one than the crystal and still carry more. H, B, C, N and O were made to travel only as interstitials. This sort missed its lab check, of activation energies in metals. Differences between guests in one metal were off by 0.41 eV, or 148% of their measured size. Differences between metals' self-diffusion were off by 0.50 eV, or 54% of their measured size. Most guests' measurements are of the triple product, which includes segregation, and were compared with the route's top over the guest in the perfect crystal. The median of three of our higher-energy boundaries stood for a polycrystal. Each was taken in its easiest direction, though a real polycrystal needs the harder ones too."], "members": [{"member": "Cu (fcc)", "r²SCAN": -0.96, "PBEsol": -0.91, "RPBE": -0.8}, {"member": "Mo (bcc)", "r²SCAN": -4.35, "PBEsol": -4.25, "RPBE": -3.99}, {"member": "Rh (fcc)", "r²SCAN": -1.92, "PBEsol": -2.19, "RPBE": -1.76}, {"member": "W (bcc)", "r²SCAN": -5.56, "PBEsol": -5.35, "RPBE": -5.07}, {"member": "Ir (fcc)", "r²SCAN": -3.2, "PBEsol": -3.56, "RPBE": -3.05}], "agreement": {"margin": 0.05, "all methods": {"on_each_member's_sign": {"agree": 5, "disagree": 0}, "on_each_pair's_order": {"agree": 10, "disagree": 0}}, "PBEsol against r²SCAN": {"on_each_member's_sign": {"agree": 5, "disagree": 0}, "on_each_pair's_order": {"agree": 10, "disagree": 0}, "mean_difference": -0.054, "mean_absolute_difference_as_percent_of_the_mean_size": 6.2, "mean_absolute_difference_in_changes_between_members_as_percent_of_their_mean_size": 13.0}, "RPBE against r²SCAN": {"on_each_member's_sign": {"agree": 5, "disagree": 0}, "on_each_pair's_order": {"agree": 10, "disagree": 0}, "mean_difference": 0.264, "mean_absolute_difference_as_percent_of_the_mean_size": 8.3, "mean_absolute_difference_in_changes_between_members_as_percent_of_their_mean_size": 7.6}}}]}